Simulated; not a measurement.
{"formula": "KYP2S6", "space_group": "P-1", "property": "orbital make-up of the electronic states", "method": {"name": "r²SCAN, with Löwdin's projections of the states", "program": "our DFT code", "known_error": "In our tests on 61 crystals, our DFT code and VASP agreed within 0.05 eV on a centre and 1 point on a share nine times in ten, but another choice of orbitals often changes a share by 10 to 60% of itself, and typically moves a centre by 0.1 eV, or by 0.3 for an early metal's d and 0.7 for a metal's p."}, "notes": ["Our DFT code projects the states on free atoms' orbitals, made orthogonal by Löwdin's method, and our own script averages over energy, so counts and shares are approximate.", "A shell's centre is the mean energy of the middle 80% of its filled states, over all its element's atoms, and its marks are the means around their 10% and 90% points. Its count includes its share of the bonds, so a formally empty shell has one too.", "Energies are from the valence-band top, and states are counted down to −17 eV. A shell may have gaps between its marks, so its centre is a mean and needn't be a level. Weight in a distant band can pull a mark far out, and the centre too.", "The shares of the highest filled and the lowest empty state are means over any states that are degenerate with them. Those within 0.3 eV can differ, since a flatter band nearby can outweigh that state.", "The rest of the states lies in shells that aren't named, such as most elements' outer s, or in no orbital, as between the atoms. Most metals' empty p shells aren't projected on, so their neighbours' counts and shares take in part of that weight.", "The d shell of Y is wide enough to take in part of the neighbours' states, so its weight in the filled states can be too high.", "The remaining notes are on the crystal's structure and ground state.", "The gap in r²SCAN is typically 20 to 30% too narrow, by our tests."], "structure": {"cell": {"a": 7.116, "b": 7.31, "c": 9.282, "alpha": 86.38, "beta": 88.01, "gamma": 89.61}, "sites": [["K", "2i", 0.0258, 0.097, 0.2457], ["Y", "2i", 0.4684, 0.6184, 0.2412], ["P", "2i", 0.1512, 0.5274, 0.5263], ["P", "2i", 0.4425, 0.8908, 0.9352], ["S", "2i", 0.16, 0.5043, 0.7441], ["S", "2i", 0.2139, 0.7769, 0.4343], ["S", "2i", 0.2131, 0.7916, 0.0491], ["S", "2i", 0.3217, 0.3373, 0.4376], ["S", "2i", 0.3585, 0.3124, 0.0513], ["S", "2i", 0.406, 0.0133, 0.7383]], "relaxed_in": "r²SCAN", "starting_structure": "a guess, made by putting other elements into another crystal's structure, and relaxing or resizing it with learned potentials"}, "values": {"filled_shells": {"K 3p": {"electrons_per_atom": 6.0, "centre_eV": -12.58, "lower_mark_eV": -12.9, "upper_mark_eV": -12.3}, "Y 4d": {"electrons_per_atom": 1.6, "centre_eV": null, "lower_mark_eV": null, "upper_mark_eV": -0.8}, "P 3p": {"electrons_per_atom": 2.9, "centre_eV": null, "lower_mark_eV": null, "upper_mark_eV": -2.8}, "S 3p": {"electrons_per_atom": 4.6, "centre_eV": -2.14, "lower_mark_eV": -5.5, "upper_mark_eV": -0.5}}, "shares_within_0.3_eV_of_the_valence_band_top_percent": {"S 3p": 91, "P 3p": 3, "Y 4d": 2, "the rest": 4}, "shares_within_0.3_eV_of_the_conduction_band_bottom_percent": {"Y 4d": 42, "S 3p": 22, "P 3p": 12, "the rest": 25}, "shares_of_the_highest_filled_state_percent": {"S 3p": 97, "Y 4d": 1, "the rest": 2}, "shares_of_the_lowest_empty_state_percent": {"Y 4d": 41, "S 3p": 22, "P 3p": 14, "the rest": 23}}, "ground_state": {"method": "r²SCAN", "program": "our DFT code", "energy_above_hull_meV_per_atom": 0, "magnetic_order": "none"}, "notes_on_the_results": {"notes": ["Part of Y 4d lies far down, among the s bands, which pull its lower mark down to −11.6 eV, and can pull its centre too, which comes out at −3.11 eV, so neither is given as a value.", "Part of P 3p lies far down, among the s bands, which pull its lower mark down to −12.8 eV, and can pull its centre too, which comes out at −6.99 eV, so neither is given as a value.", "The highest energy at which K 3p holds most of the states is −12.54 eV, with no empty range between that and the next filled states."]}, "run_times": {"this_property": ["Our DFT code, r²SCAN single point with density of states (20 atoms, 48 k-points, 384-point k-mesh for the density of states): 92 s on 16 vCPUs (Intel Xeon)."]}}